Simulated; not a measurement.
{"formula": "AuAlCr4S8", "space_group": "F-43m", "property": "effective masses", "method": {"name": "r²SCAN without spin–orbit coupling or phonons, as the bare bands' conductivity masses, averaged over each edge's carriers at 300 K", "program": "The DFT code and BoltzTraP2 26.3.1", "known_error": "We have no test on magnets, whose masses depend strongly on the functional."}, "notes": ["The distance to the next band is the least at one k-point, among the states within 0.1 eV of the edge.", "The masses are averaged over magnetic domains.", "Spin–orbit coupling on its heavy atoms can change the masses markedly.", "The moments are held in their order, which a real crystal may have lost at 300 K. Another order, even of nearly the same energy, can halve or double a heavy mass.", "The remaining notes are on the crystal's structure and ground state.", "r²SCAN can choose the wrong magnetic order, or give one to a crystal that really has none."], "caution": "The crystal's structure or ground state is in some doubt; see the notes after the results.", "values": {"electron_mass_mₑ": 0.93, "electron_density_of_states_mass_mₑ": 0.94, "effective_density_of_conduction_states_at_300_K_per_cm3": 2.3e+19, "distance_to_the_next_conduction_band_of_its_spin_eV": 0.19, "hole_mass_mₑ": 3.0, "hole_density_of_states_mass_mₑ": 7.2, "effective_density_of_valence_states_at_300_K_per_cm3": 4.8e+20, "distance_to_the_next_valence_band_of_its_spin_eV": 0.0}, "structure": {"cell": {"a": 10.063}, "sites": [["Au", "4a", 0, 0, 0], ["Al", "4c", 0.25, 0.25, 0.25], ["Cr", "16e", 0.6276, 0.6276, 0.6276], ["S", "16e", 0.3817, 0.3817, 0.3817], ["S", "16e", 0.8614, 0.8614, 0.8614]], "relaxed_in": "r²SCAN", "starting_structure": "a guess, made by putting other elements into another crystal's structure, and relaxing or resizing it with learned potentials"}, "ground_state": {"method": "r²SCAN", "program": "dft", "energy_above_hull_meV_per_atom": 12, "magnetic_order": "antiferromagnetic"}, "notes_on_the_results": {"notes": ["The magnetic cell is twice as large as the crystal's primitive cell. That folds the bands, so the next band can be the same one, brought from another wavevector.", "The remaining notes are on the crystal's structure and ground state.", "In its magnetic order, a distortion strains the crystal by up to 0.3%, which is averaged out in the structure that is given.", "Without a U, the gap in r²SCAN of a compound with moments on an open d shell can be several times too narrow."]}, "run_times": {"this_property": ["r²SCAN single point with band energies, 7 runs (28 atoms, 108 k-points, spin-polarised): from 32 s (bands at 1 k-point) to 3.9 min (bands at 320 k-points) on 16 vCPUs (AMD EPYC), summing to 13 min.", "BoltzTraP2, band interpolation and Boltzmann transport (28 atoms, 20 bands, 333 irreducible k-points): 9 s on 4 vCPUs (Intel Xeon).", "Together these used 3.6 vCPU-hours."]}}